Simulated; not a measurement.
{"series": "Core-level shifts of the host's atoms around an interstitial guest next to a vacancy of Se in zinc-blende ZnSe", "what_changes": "the guest and the charge, and with them at times the shape or the kind of site", "about": "These values are gathered from the members' own records, and the series may have further members that aren't given here. A pair of members is compared in the methods that have both. The methods disagree on it if two put it in opposite orders, each by more than any stated margin, and it's otherwise too close to tell if one is within that margin. Signs are counted likewise. A percentage is null where the mean size is within the margin. Agreement between methods doesn't show that they're right.", "quantities": [{"quantity": "the Zn 2p shift of the defect's own Zn, or else of the one whose bonds it changes most, or if our count of bonds finds none, of the one within 5.5 Å that has the largest initial-state shift, against its own site in the perfect crystal (or, if it's on none, the mean of the sites), in eV", "methods_and_checks": ["Each is a ΔSCF shift in VASP, with a whole core hole, on r²SCAN's structure in a cell of 216 sites, and is positive for a higher binding energy. A small v is a vacancy. This method missed its lab check: r²SCAN's shifts of hosts' atoms were a mean 56% off those measured for the same bonds at surfaces, at interfaces and in films, mostly too large at charged defects and too small at neutral ones, and its shifts of guests were 89% off. That of Si–H in silicon had the wrong sign, and no metal's line was checked."], "members": [{"member": "v_Se–H_i(+1)", "note": "The Zn is on or near a site of its own, 1.8 Å from the nearest part of the defect, and has 1 H at 1.78 Å and 3 Se at 2.45 to 2.55 Å.", "r²SCAN": 0.5, "HSE06": 0.54, "PBEsol": 0.45}, {"member": "v_Se–H_i(-1)", "note": "The Zn is on or near a site of its own, 1.9 Å from the nearest part of the defect, and has 1 Zn at 2.44 Å and 3 Se at 2.54 to 2.87 Å.", "r²SCAN": -0.84, "HSE06": -0.87, "PBEsol": -0.8}], "agreement": {"margin": 0.1, "all methods": {"on_each_member's_sign": {"agree": 2, "disagree": 0}, "on_each_pair's_order": {"agree": 1, "disagree": 0}}, "HSE06 against r²SCAN": {"on_each_member's_sign": {"agree": 2, "disagree": 0}, "on_each_pair's_order": {"agree": 1, "disagree": 0}, "mean_difference": 0.005, "mean_absolute_difference_as_percent_of_the_mean_size": 5.2, "mean_absolute_difference_in_changes_between_members_as_percent_of_their_mean_size": 5.2}, "PBEsol against r²SCAN": {"on_each_member's_sign": {"agree": 2, "disagree": 0}, "on_each_pair's_order": {"agree": 1, "disagree": 0}, "mean_difference": -0.005, "mean_absolute_difference_as_percent_of_the_mean_size": 6.7, "mean_absolute_difference_in_changes_between_members_as_percent_of_their_mean_size": 6.7}}}, {"quantity": "the Se 3d shift of any Se that is bonded to H, or else of the defect's own Se, or else of the one whose bonds it changes most, or if our count of bonds finds none, of the one within 5.5 Å that has the largest initial-state shift, against its own site in the perfect crystal (or, if it's on none, the mean of the sites), in eV", "methods_and_checks": ["Each is a ΔSCF shift in VASP, with a whole core hole, on r²SCAN's structure in a cell of 216 sites, and is positive for a higher binding energy. A small v is a vacancy. This method missed its lab check: r²SCAN's shifts of hosts' atoms were a mean 56% off those measured for the same bonds at surfaces, at interfaces and in films, mostly too large at charged defects and too small at neutral ones, and its shifts of guests were 89% off. That of Si–H in silicon had the wrong sign, and no metal's line was checked."], "members": [{"member": "v_Se–H_i(+1)", "note": "The Se is on or near a site of its own, 4.0 Å from the nearest part of the defect, and has 4 Zn at 2.37 to 2.49 Å. It was chosen for its initial-state shift.", "r²SCAN": 0.48, "HSE06": 0.5, "PBEsol": 0.45}, {"member": "v_Se–H_i(-1)", "note": "The Se is on or near a site of its own, 3.7 Å from the nearest part of the defect, and has 4 Zn at 2.43 to 2.86 Å.", "r²SCAN": -0.53, "HSE06": -0.54, "PBEsol": -0.5}], "agreement": {"margin": 0.1, "all methods": {"on_each_member's_sign": {"agree": 2, "disagree": 0}, "on_each_pair's_order": {"agree": 1, "disagree": 0}}, "HSE06 against r²SCAN": {"on_each_member's_sign": {"agree": 2, "disagree": 0}, "on_each_pair's_order": {"agree": 1, "disagree": 0}, "mean_difference": 0.005, "mean_absolute_difference_as_percent_of_the_mean_size": 3.0, "mean_absolute_difference_in_changes_between_members_as_percent_of_their_mean_size": 3.0}, "PBEsol against r²SCAN": {"on_each_member's_sign": {"agree": 2, "disagree": 0}, "on_each_pair's_order": {"agree": 1, "disagree": 0}, "mean_difference": 0.0, "mean_absolute_difference_as_percent_of_the_mean_size": 5.9, "mean_absolute_difference_in_changes_between_members_as_percent_of_their_mean_size": 5.9}}}]}